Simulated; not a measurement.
{"formula": "Na2Cr2HfS6", "space_group": "C2/m", "property": "Bader charges", "method": {"name": "r²SCAN, with Bader's analysis of the density", "program": "our DFT code", "known_error": "In our tests on over 100 crystals, our DFT code's and VASP's mean charges of an element differed by 0.01 e in the median, and by about 0.3 e at most, in perchlorates, where our DFT code's match a calculation with all the electrons."}, "notes": ["A Bader charge is not an oxidation state: in a salt it's usually smaller, and in an alloy it also counts how the atoms share the space.", "Our own script averages the atoms' charges, and gives any maximum of the density on a bond between two like atoms of a non-metal or metalloid to those atoms.", "The values leave out spin–orbit coupling.", "The remaining notes are on the crystal's structure and ground state.", "r²SCAN can choose the wrong magnetic order, or give one to a crystal that really has none."], "caution": "The crystal's structure or ground state is in some doubt; see the notes after the results.", "structure": {"cell": {"a": 6.15, "b": 10.67, "c": 7.012, "beta": 106.75}, "sites": [["Na", "4g", 0, 0.1644, 0], ["Cr", "4h", 0, 0.3338, 0.5], ["Hf", "2c", 0, 0, 0.5], ["S", "4i", 0.2775, 0, 0.2933], ["S", "8j", 0.2394, 0.1737, 0.7039]], "relaxed_in": "r²SCAN", "starting_structure": "a guess, made by putting other elements into another crystal's structure, and relaxing or resizing it with learned potentials"}, "values": {"mean_charges_e": {"Na": 0.87, "Cr": 1.42, "Hf": 2.27, "S": -1.14}, "mean_basin_volumes_Å3": {"Na": 9.3, "Cr": 9.7, "Hf": 12.0, "S": 28.2}}, "ground_state": {"method": "r²SCAN", "program": "our DFT code", "energy_above_hull_meV_per_atom": 0, "magnetic_order": "antiferromagnetic"}, "notes_on_the_results": {"notes": ["The remaining notes are on the crystal's structure and ground state.", "Without a U, the gap in r²SCAN of a compound with moments on an open d shell can be several times too narrow."]}, "run_times": {"this_property": ["Our DFT code, r²SCAN single point with Bader charges (22 atoms, 96 k-points, spin-polarised): 1.7 min on 16 vCPUs (Intel Xeon)."]}}